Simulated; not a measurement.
{"series": "Adsorption of compounds of Al on amorphous Si₃N₄ with 4.3 NH₂ and 4.3 NH per nm², beyond DFT", "what_changes": "the ligands", "about": "These values are gathered from the members' own records, and the series may have further members that aren't given here. A pair of members is compared in the methods that have both. The methods disagree on it if two put it in opposite orders, each by more than any stated margin, and it's otherwise too close to tell if one is within that margin. Signs are counted likewise. A percentage is null where the mean size is within the margin. Agreement between methods doesn't show that they're right.", "quantities": [{"quantity": "adsorption energy, in eV", "methods_and_checks": ["Plane-wave PAW DFT, with one adsorbate in a periodic slab's cell. A learned potential proposed the poses, r²SCAN+rVV10 relaxed the best, and the other functionals took its lowest structure, which they relaxed again on metals and left as it was elsewhere, so another form may be lower in them. Each value is for the lowest structure found in which the adsorbate stays whole, counted from the clean slab and the free adsorbate, and is negative for binding. A member that reacted in every start, or in effect in its lowest structure, is missing. Reactions weren't searched for and no barrier was calculated, so a member with no remark on a lower product may be only metastable too. Members can also differ in their cell, as each one's coverage shows, and unlike surfaces in their slab's thickness and in how fully they're ended. The methods beyond DFT are single points on r²SCAN+rVV10's structures. The RPA takes the whole slab and PBEsol's orbitals, and rSE adds renormalised single excitations. A CCSD(T)-corrected value is RPA+rSE's on the slab, or failing that r²SCAN+rVV10's, plus CCSD(T)'s difference from it on a capped cluster."], "members": [{"member": "AlCl3", "note": "0.9 per nm²; Al bonded to the surface's N at 1.91 Å, hydrogen-bonded; counted from a metastable form of the clean slab; counted from the monomer, though its vapour can be largely dimers; in r²SCAN+rVV10 its class is unchecked against measurements; in CCSD(T) its class is unchecked against measurements", "CCSD(T)-corrected": -2.46, "RPA+rSE": -2.43, "RPA": -2.32, "r²SCAN+rVV10": -2.53, "rev-vdW-DF2": -2.34, "RPBE-D3": -2.34, "HSE06-D3": -2.73, "ωB97M-V": -2.56}, {"member": "AlMe2Cl", "note": "0.9 per nm²; Al bonded to the surface's N at 1.97 Å, hydrogen-bonded; counted from a metastable form of the clean slab; counted from the monomer, though its vapour can be largely dimers; in r²SCAN+rVV10 its class is unchecked against measurements; in CCSD(T) its class is unchecked against measurements", "CCSD(T)-corrected": -1.91, "RPA+rSE": -1.9, "RPA": -1.78, "r²SCAN+rVV10": -1.98, "rev-vdW-DF2": -1.81, "RPBE-D3": -1.81, "HSE06-D3": -2.14, "ωB97M-V": -2.0}, {"member": "AlMe3", "note": "0.9 per nm²; Al bonded to the surface's N at 2.04 Å; counted from a metastable form of the clean slab; counted from the monomer, though its vapour can be largely dimers; in r²SCAN+rVV10 its class is unchecked against measurements; in CCSD(T) its class is unchecked against measurements", "CCSD(T)-corrected": -1.56, "RPA+rSE": -1.59, "RPA": -1.4, "r²SCAN+rVV10": -1.65, "rev-vdW-DF2": -1.46, "RPBE-D3": -1.5, "HSE06-D3": -1.79, "ωB97M-V": -1.66}], "agreement": {"margin": 0.05, "all methods": {"on_each_member's_sign": {"agree": 3, "disagree": 0}, "on_each_pair's_order": {"agree": 3, "disagree": 0}}, "RPA+rSE against CCSD(T)-corrected": {"on_each_member's_sign": {"agree": 3, "disagree": 0}, "on_each_pair's_order": {"agree": 3, "disagree": 0}, "mean_difference": 0.00333, "mean_absolute_difference_as_percent_of_the_mean_size": 1.2, "mean_absolute_difference_in_changes_between_members_as_percent_of_their_mean_size": 6.7}, "RPA against CCSD(T)-corrected": {"on_each_member's_sign": {"agree": 3, "disagree": 0}, "on_each_pair's_order": {"agree": 3, "disagree": 0}, "mean_difference": 0.143, "mean_absolute_difference_as_percent_of_the_mean_size": 7.3, "mean_absolute_difference_in_changes_between_members_as_percent_of_their_mean_size": 3.3}, "r²SCAN+rVV10 against CCSD(T)-corrected": {"on_each_member's_sign": {"agree": 3, "disagree": 0}, "on_each_pair's_order": {"agree": 3, "disagree": 0}, "mean_difference": -0.0767, "mean_absolute_difference_as_percent_of_the_mean_size": 3.9, "mean_absolute_difference_in_changes_between_members_as_percent_of_their_mean_size": 2.2}, "rev-vdW-DF2 against CCSD(T)-corrected": {"on_each_member's_sign": {"agree": 3, "disagree": 0}, "on_each_pair's_order": {"agree": 3, "disagree": 0}, "mean_difference": 0.107, "mean_absolute_difference_as_percent_of_the_mean_size": 5.4, "mean_absolute_difference_in_changes_between_members_as_percent_of_their_mean_size": 2.2}, "RPBE-D3 against CCSD(T)-corrected": {"on_each_member's_sign": {"agree": 3, "disagree": 0}, "on_each_pair's_order": {"agree": 3, "disagree": 0}, "mean_difference": 0.0933, "mean_absolute_difference_as_percent_of_the_mean_size": 4.7, "mean_absolute_difference_in_changes_between_members_as_percent_of_their_mean_size": 6.7}, "HSE06-D3 against CCSD(T)-corrected": {"on_each_member's_sign": {"agree": 3, "disagree": 0}, "on_each_pair's_order": {"agree": 3, "disagree": 0}, "mean_difference": -0.243, "mean_absolute_difference_as_percent_of_the_mean_size": 12.3, "mean_absolute_difference_in_changes_between_members_as_percent_of_their_mean_size": 4.4}, "ωB97M-V against CCSD(T)-corrected": {"on_each_member's_sign": {"agree": 3, "disagree": 0}, "on_each_pair's_order": {"agree": 3, "disagree": 0}, "mean_difference": -0.0967, "mean_absolute_difference_as_percent_of_the_mean_size": 4.9, "mean_absolute_difference_in_changes_between_members_as_percent_of_their_mean_size": 1.1}}}]}